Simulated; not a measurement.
{"property": "nucleation of a metal on a surface: a small cluster, flat against heaped", "metal": "Mn", "atoms": 3, "substrate": "graphene", "series": ["Mn clusters on graphene, by the number of atoms", "Clusters of 3 atoms on graphene, by the metal", "Clusters of 3 Mn atoms, by the substrate"], "slab": "It's one free-standing layer. Its cell has 50 atoms.", "method": "Plane-wave PAW DFT, with a dipole correction, a 4×4 k-mesh and 0.05 eV of Gaussian smearing, from which the energies are extrapolated to none. r²SCAN+rVV10 (cutoff 510 eV) chose the structures. PBEsol (420 eV) and rev-vdW-DF2 (420 eV) relaxed those again wherever they give a value, with no wider search. Each of these has its own lattice constant. In the DFT code each final energy had a search for lower electronic states with collinear spins, which doesn't try every magnetic order. There is no spin–orbit, zero-point or thermal term, and no vibrations were calculated. The free atom is in each method's lowest state, which needn't be the real atom's.", "search": "The learned potentials PET-MAD-S v1.6.0 and PET-OMat-S v1.0.0 (with D3) and a third one relaxed 390 random, grown and altered starts, and any that split or came within 4.3 Å of its periodic image was dropped. r²SCAN+rVV10 at 450 eV on a 2×2 k-mesh shifted off Γ began to relax 17 of their low structures, and went on with 7, of which 3 had the full settings. A potential also chose some of the relaxations' steps, but every structure here ends on DFT's own forces (at most 0.06 eV/Å, or 0.08 in the other relaxed methods).", "definitions": "A cluster is heaped if an atom sits on top of others, or stands over 1.2 Å above one and clearly further from the slab, so an upright one counts. Any other is called flat, and can be tilted, puckered or even three-dimensional. Either may be a saddle. One under which a bond of the slab has parted counts apart, as reacted. Reactions, alloying and defects weren't searched for. But for their difference, the energies are of the lower of flat and heaped, and a positive binding is a gain.", "known_errors": "This method missed our own marks against measurements. In r²SCAN+rVV10, dimers' binding on metals had a median error of 47% (0.09 eV; always guessing the measured median gives 34%), too strong in 6 of 14, with the right sign in 10 of 11 changes over 0.1 eV. Lone atoms' binding, nearly all on metals, had a median error of 26% (0.53 eV; always guessing the measured median gives 15%), too strong in 21 of 26, with the right sign in 48 of 62 changes over 0.1 eV. Whether the flat cluster of six is the lower gave the observed wetting in 50 of 59 pairs, and wrongly said 'wets' in 9 and 'does not wet' in 0, while guessing that metals alone are wetted gets 50. No nitride, silica or passivated face was among these. A search of twice the effort from another seed, on 25 random pairs of this sort, ended over 0.1 eV lower for 8 of 129 structures and as much higher for 1 (by at most 1.2 eV, or 11% of that one's binding against free atoms). It found 6 forms that the first hadn't, and missed 3. With a denser mesh (and a metal one layer thicker) or a wider sheet, the binding per atom of 12 clusters of four against free atoms moved by at most 0.09 eV (2%). Heaped less flat moved by at most 0.11 eV (10% of its mean size), but for one case whose new search missed the lowest heap, by 2.0 eV.", "note": "Its flat form's atoms differ in height by 0.9 Å, so that form isn't a level layer.", "energies_eV": {"heaped less flat, for the whole cluster (positive if flat is lower)": {"r²SCAN+rVV10": -0.5}, "binding per atom, against lone adatoms": {"r²SCAN+rVV10": 0.75, "PBEsol": 1.22, "rev-vdW-DF2": 1.05}, "binding of the last atom, against a lone adatom": {"r²SCAN+rVV10": 1.49, "PBEsol": 2.31, "rev-vdW-DF2": 1.86}, "binding per atom, against free atoms": {"r²SCAN+rVV10": 1.16, "PBEsol": 1.7, "rev-vdW-DF2": 1.24}}, "agreement_on_the_sign": {"binding per atom, against lone adatoms": "all 3 methods agree"}, "changes_of_form": ["In PBEsol the flat cluster became heaped.", "In rev-vdW-DF2 the flat cluster became heaped.", "The methods' values for the flat cluster are of unlike magnetic states, whose atoms' moments sum to 5.8 μB in r²SCAN+rVV10, 1.3 μB in PBEsol and 6.6 μB in rev-vdW-DF2."], "structures_in_r²SCAN+rVV10": {"surface_cell_ang": [[12.27, 0.0], [6.14, 10.63]], "flat": {"shape": "planar", "raised_atoms": 0, "distances_between_neighbours_ang": [2.57, 2.58, 2.71], "each_atom's_nearest_in_the_slab_ang": ["C 2.81, C 2.96, C 3.17", "C 2.29, C 2.30, C 2.30, C 2.30, C 2.35, C 2.35", "C 2.71, C 2.89, C 3.04"], "heights_over_the_clean_slab's_highest_atom_but_H_ang": [2.73, 1.8, 2.63], "largest_move_of_a_slab_atom_but_H_ang": 0.07, "bader_charge_e": 1.05, "atoms'_Hirshfeld_moments_muB": [4.9, -3.9, 4.8], "moment_of_the_cell_muB": 6.2, "work_function_eV": 3.28, "binding_within_the_cluster_lifted_off_and_frozen_eV": 1.85, "binding_of_that_frozen_cluster_to_the_slab_eV": 1.12, "distance_to_its_periodic_image_ang": 10.0, "atoms_from_its_middle_ang": ["Mn 0.68 1.33 0.34", "Mn -1.34 0.04 -0.59", "Mn 0.66 -1.37 0.24"], "nearest_slab_atoms_ang": ["C -1.34 1.46 -2.38", "C -1.34 -1.39 -2.38", "C -2.58 0.75 -2.39", "C -2.58 -0.68 -2.39", "C -0.10 0.75 -2.45", "C -0.10 -0.68 -2.45", "C 1.13 -1.39 -2.43", "C 1.13 1.46 -2.43", "C 1.12 -2.81 -2.39", "C 1.12 2.88 -2.39", "C 2.36 -0.67 -2.43", "C 2.36 0.74 -2.43", "C -3.81 1.46 -2.37", "C -1.34 2.89 -2.38", "C -3.81 -1.39 -2.37", "C -1.34 -2.82 -2.39"]}, "heaped": {"shape": "planar", "raised_atoms": 1, "distances_between_neighbours_ang": [2.56, 2.56, 2.67], "each_atom's_nearest_in_the_slab_ang": ["C 4.20", "C 2.36, C 2.36, C 2.44, C 2.45, C 2.48, C 2.49", "C 2.37, C 2.37, C 2.44, C 2.44, C 2.48, C 2.48"], "heights_over_the_clean_slab's_highest_atom_but_H_ang": [4.14, 1.96, 1.96], "largest_move_of_a_slab_atom_but_H_ang": 0.03, "bader_charge_e": 1.04, "atoms'_Hirshfeld_moments_muB": [4.8, -4.3, -4.3], "moment_of_the_cell_muB": -3.8, "work_function_eV": 3.22, "binding_within_the_cluster_lifted_off_and_frozen_eV": 1.82, "binding_of_that_frozen_cluster_to_the_slab_eV": 1.65, "distance_to_its_periodic_image_ang": 9.6, "atoms_from_its_middle_ang": ["Mn 0.00 0.00 1.45", "Mn 0.66 -1.16 -0.73", "Mn -0.66 1.16 -0.73"], "nearest_slab_atoms_ang": ["C 0.61 -2.48 -2.68", "C 1.85 -1.76 -2.68", "C -1.85 1.79 -2.68", "C -0.61 2.50 -2.68", "C -0.62 -1.77 -2.71", "C -1.86 0.37 -2.70", "C 0.62 1.80 -2.71", "C 1.86 -0.34 -2.71", "C -0.62 -0.35 -2.69", "C 0.62 0.37 -2.69", "C 0.61 -3.90 -2.68", "C 3.08 -2.48 -2.67", "C -3.08 2.50 -2.67", "C -0.61 3.92 -2.67"]}}, "lone_adatom": {"binding_against_the_free_atom_eV": {"r²SCAN+rVV10": 0.41, "PBEsol": 0.48, "rev-vdW-DF2": 0.2}, "in_r²SCAN+rVV10": {"each_atom's_nearest_in_the_slab_ang": ["C 2.49, C 2.50, C 2.50, C 2.50, C 2.50, C 2.51"], "heights_over_the_clean_slab's_highest_atom_but_H_ang": [2.04], "largest_move_of_a_slab_atom_but_H_ang": 0.02, "bader_charge_e": 0.65, "atoms'_Hirshfeld_moments_muB": [5.5], "moment_of_the_cell_muB": 5.8, "work_function_eV": 3.48}}, "free_atom's_unpaired_electrons": {"r²SCAN+rVV10": 5.0, "PBEsol": 5.0, "rev-vdW-DF2": 5.0}, "clean_slab_in_r²SCAN+rVV10": {"work_function_eV": 4.27}, "other_runs": "Those of the lone adatom, the clean slab and the other references are in this pair's record of two atoms, and each smaller cluster's in its own.", "run_times": ["relaxations with a learned potential, and not DFT, 4 runs (53 atoms): 1 to 10 s each on one shared H100.", "search for a cluster's structures on the learned potential PET-MAD-S v1.6.0 (53 atoms): 393 s on 8 vCPUs (AMD EPYC).", "search for a cluster's structures on the learned potential PET-OMat-S v1.0.0 (53 atoms): 212 s on 8 vCPUs (Intel Xeon).", "r²SCAN+rVV10 points of a first look at a cluster, in the DFT code, 8 runs (53 atoms): 71 to 306 s each on 8 vCPUs (AMD EPYC, AMD EPYC 9755, Intel Xeon).", "r²SCAN+rVV10 points of a first look at a cluster (first steps chosen on PET-MAD-S v1.6.0, corrected to them), in the DFT code, 3 runs (53 atoms): 125 to 311 s each on 8 vCPUs (AMD EPYC, AMD EPYC 9755).", "r²SCAN+rVV10 points of a first look at a cluster (first steps chosen on PET-OMat-S v1.0.0, corrected to them), in the DFT code, 6 runs (53 atoms): 116 to 228 s each on 8 vCPUs (AMD EPYC, Intel Xeon).", "r²SCAN+rVV10 points that relax a cluster (first steps chosen on PET-OMat-S v1.0.0, corrected to them), in the DFT code, 3 runs (53 atoms): 74 to 502 s each on 8 vCPUs (Intel Xeon).", "r²SCAN+rVV10 points that relax a cluster, in the DFT code, 4 runs (53 atoms): 89 to 670 s each on 8 vCPUs (AMD EPYC, Intel Xeon).", "r²SCAN+rVV10 points that relax a cluster, with the search for lower states (first steps chosen on PET-OMat-S v1.0.0, corrected to them), in the DFT code, 2 runs (53 atoms): 376 to 624 s each on 16 vCPUs (AMD EPYC, Intel Xeon 6975P-C).", "r²SCAN+rVV10 points that relax a cluster, with the search for lower states, in the DFT code (53 atoms): 312 s on 16 vCPUs (AMD EPYC 9R45).", "PBEsol points that relax a cluster, with the search for lower states (first steps chosen on PET-OMat-S v1.0.0, corrected to them), in the DFT code (53 atoms): 858 s on 16 vCPUs (AMD EPYC 9755).", "PBEsol points that relax a cluster, with the search for lower states, in the DFT code, 2 runs (53 atoms): 303 to 715 s each on 16 vCPUs (AMD EPYC, Intel Xeon).", "rev-vdW-DF2 points that relax a cluster, with the search for lower states (first steps chosen on PET-OMat-S v1.0.0, corrected to them), in the DFT code (53 atoms): 504 s on 16 vCPUs (Intel Xeon).", "r²SCAN+rVV10 single points of a cluster lifted off its slab, with the search for lower states, in the DFT code, 2 runs (3 atoms): 146 to 348 s each on 8 vCPUs (AMD EPYC 9755).", "rev-vdW-DF2 points that relax a cluster, with the search for lower states, in the DFT code (53 atoms): 320 s on 16 vCPUs (Intel Xeon 6975P-C)."]}